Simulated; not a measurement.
{"formula": "Ba2Sb4SiS10", "space_group": "P4_2/mbc", "property": "band gap", "method": {"name": "HSE06, without phonons or spin–orbit coupling, but for the values that name the coupling", "program": "dft", "known_error": "In our tests on 150 semiconductors to which it gave 1 to 4 eV, HSE06 missed the measured gap by 0.3 eV on average, and was up to about 1 eV too narrow in ionic ones."}, "notes": ["The change that spin–orbit coupling makes to the gap is from HSE06 made self-consistent with it."], "values": {"band_gap_eV": 2.08, "gap_type": "direct", "valence_top_at": "Γ", "conduction_bottom_at": "Γ", "least_direct_gap_eV": 2.08, "band_gap_with_spin_orbit_eV": 2.06, "least_direct_gap_with_spin_orbit_eV": 2.06}, "structure": {"cell": {"a": 11.35, "c": 13.509}, "sites": [["Ba", "8g", 0.2325, 0.7325, 0.25], ["Sb", "8h", 0.0349, 0.8426, 0], ["Sb", "8h", 0.1347, 0.4166, 0], ["Si", "4b", 0, 0, 0.25], ["S", "8h", 0.2294, 0.7445, 0], ["S", "16i", 0.0193, 0.1477, 0.3454], ["S", "16i", 0.0226, 0.3219, 0.1331]], "relaxed_in": "r²SCAN+rVV10", "starting_structure": "a guess, made by putting other elements into another crystal's structure, and relaxing or resizing it with learned potentials"}, "ground_state": {"method": "r²SCAN+rVV10", "program": "dft", "energy_above_hull_meV_per_atom": 0, "band_gap_eV": 1.65, "band_gap_with_spin_orbit_eV": 1.63, "magnetic_order": "none"}, "run_times": {"this_property": ["HSE06 single point with band energies (68 atoms, 2 k-points, bands at 4 k-points): 1.8 min on 32 vCPUs (Intel Xeon).", "HSE06 single point (68 atoms, 2 k-points): 20 s on 32 vCPUs (AMD EPYC).", "HSE06+SOC single point (68 atoms, 2 k-points): 1.9 min on 32 vCPUs (AMD EPYC).", "Together these used 2.1 vCPU-hours."]}}